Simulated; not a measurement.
{"title": "Diffusion of O through Nb, as an interstitial", "series": ["Light impurities in Nb, between the sites", "O in elemental metals, between the sites"], "method": "Plane-wave PAW DFT in VASP 6.6.1, in a neutral periodic cell of the ideal crystal, of fixed size, with no spin–orbit coupling. The supercells have no spin, though PBEsol tested the guest's main structures for a moment. The learned potentials PET-OMat-S 1.0 and PET-MAD-S 1.6 proposed structures and shaped the optimiser's steps, and give none of the values. r²SCAN relaxed them with quicker settings: a coarse 2×2×2 k-mesh, a smearing of 0.2 eV, a cutoff of 400 eV, and softer PAW datasets, some with fewer semicore shells. Those also gave the guest's force constants, by central differences with the host held still. Its final energies are single points at 500 eV, with the recommended or harder datasets, on a 4×4×4 mesh in the coarse mesh's density (Harris's energy), extrapolated from a smearing of 0.1 eV to none. For those each structure was given any symmetry that it had within 0.1 Å, and stretched to those datasets' lattice, which was relaxed at 800 eV. r²SCAN+rVV10, PBEsol and RPBE gave single points at those structures on the coarse mesh, stretched to each one's own lattice (for r²SCAN+rVV10 only to first order, by the pressure), and take r²SCAN's correction for the mesh and its force constants. Each relaxed its own gases and elements.", "search": "Between them the potentials found 2 forms and tried 25 paths. r²SCAN's runs on those that could matter numbered 2 for single points, 1 for relaxations and 1 for searches for saddles. Each new saddle that converged was followed down to its ends. Twenty random cases were searched again, harder and from another seed but with the same potentials. They gave no path that was over 0.02 eV (1%) lower. The guest may push out a host atom that stays near, but the crystal has no other defect. In a real film, grain boundaries are often much faster than the lattice.", "definitions": "A migration barrier is the highest saddle of the lowest path found on which the guest can travel without end in those directions, over its lowest form. Directions are on the conventional cell's three axes. The diffusivity is a lone interstitial's, from harmonic transition-state theory for each hop found, summed over the crystal's network of them. It counts only the guest's own vibrations, and leaves out the host's, tunnelling, recrossing, expansion, melting and changes of phase. The theory fails where a barrier is under a few kT, and an error of 0.1 eV is 0.75 decades at 400 °C. The activation energy and D₀ are those of the tangent to ln D against 1/kT. The permeability is the interstitials' steady flux times a film's thickness, with 1 bar of each named gas on one side and no guest on the other. It assumes a dilute solution, surfaces in equilibrium with the gases, and that no compound of the guest forms, so under a reactive gas it's only a coefficient, to be scaled down to the guest's real activity. A relaxation volume is the defect's swelling of the crystal at a fixed shape: the rise in the cell's pressure times its volume, over the bulk modulus for an even scaling of the perfect crystal. A free crystal's can differ much where the crystal is anisotropic or its atoms shift under pressure, and a small one even in sign. The strain energy is roughly what the even swelling would release, and hasn't been taken off.", "known_errors": "The main method was set against measurements of B, C, N or O in metals, few of which are the metals of chips: 17 activation energies were off by 11% on average (0.16 eV, at worst 0.59, and 8 too high), and their changes between hosts by 43%, with the right sign in 26 of the 27 large ones; 14 diffusivities were off by 1.3 decades on average (at worst 2.8, and 2 too high). That missed our marks for the diffusivities. Any other quantity here is unchecked. In tests, a still finer mesh moved barriers by up to 0.04 eV (3%) in eight cases, harder datasets at 600 eV by up to 0.01 eV (1%) in six, and a self-consistent density by as much in five. The fine mesh's own correction can be 0.2 eV (about 10%), so the path that the coarse one chose may not be quite the lowest. The cell's size wasn't tested. Relaxation volumes come from the coarse mesh, and were up to 12% off for five interstitials, and probably about 20% for copper's vacancy, though one doubtful test gave 50%. A hop that seemed to lie well under the highest had only one single point, which can miss its top.", "host": {"name": "Nb", "structure": "body-centred cubic", "space_group": "Im-3m (229)", "r²SCAN lattice constants, Å": [3.302, 3.302, 3.302], "r²SCAN bulk modulus, under a uniform stretch with no relaxation, GPa": 174, "supercell": "108 sites, about 14 Å or more from their images"}, "traps": "In r²SCAN, a vacancy binds this guest by 0.75 eV. Such traps lower the effective diffusivity, but not the steady permeation by interstitials.", "values": {"migration barrier in all three dimensions, eV": {"static": {"r²SCAN": 1.13, "r²SCAN+rVV10": 1.17, "PBEsol": 1.12, "RPBE": 0.96}, "with zero-point energies": {"r²SCAN": 1.11, "r²SCAN+rVV10": 1.15, "PBEsol": 1.1, "RPBE": 0.94}}, "agreement": "r²SCAN, r²SCAN+rVV10, PBEsol and RPBE put the lowest static barrier from 0.96 to 1.17 eV, a spread of 19% of r²SCAN's value.", "diffusivity": {"log₁₀ D, with D in m²/s": {"100 °C": {"r²SCAN": -22.0, "r²SCAN+rVV10": -22.5, "PBEsol": -21.8, "RPBE": -19.7}, "400 °C": {"r²SCAN": -15.2, "r²SCAN+rVV10": -15.5, "PBEsol": -15.1, "RPBE": -14.0}, "800 °C": {"r²SCAN": -12.1, "r²SCAN+rVV10": -12.3, "PBEsol": -12.0, "RPBE": -11.3}}, "activation energy at 400 °C, eV": {"r²SCAN": 1.13, "r²SCAN+rVV10": 1.17, "PBEsol": 1.11, "RPBE": 0.96}, "log₁₀ D₀ at 400 °C, with D₀ in m²/s": {"r²SCAN": -6.8, "r²SCAN+rVV10": -6.8, "PBEsol": -6.8, "RPBE": -6.8}}, "log₁₀ of the permeability, in atoms m⁻¹ s⁻¹": {"under O₂": {"100 °C": {"r²SCAN": 60.8, "r²SCAN+rVV10": 61.9, "PBEsol": 56.7, "RPBE": 50.6}, "400 °C": {"r²SCAN": 41.7, "r²SCAN+rVV10": 42.2, "PBEsol": 39.4, "RPBE": 36.0}, "800 °C": {"r²SCAN": 32.9, "r²SCAN+rVV10": 33.2, "PBEsol": 31.4, "RPBE": 29.3}}, "under H₂O and H₂": {"100 °C": {"r²SCAN": 32.6, "r²SCAN+rVV10": 33.6, "PBEsol": 26.4, "RPBE": 23.8}, "400 °C": {"r²SCAN": 27.1, "r²SCAN+rVV10": 27.7, "PBEsol": 23.7, "RPBE": 22.3}, "800 °C": {"r²SCAN": 24.8, "r²SCAN+rVV10": 25.1, "PBEsol": 22.7, "RPBE": 21.7}}}}, "the lowest form, in r²SCAN": {"form": "The guest lies 1.66 Å from the nearest site, which is one of Nb.", "guest's nearest atoms' distances, Å": {"Nb": [2.07, 2.07, 2.28, 2.28, 2.28, 2.28]}, "guest's Bader charge, e": -1.38, "guest's Bader volume, Å³": 8.9, "quanta of the guest's vibrations, meV": [42, 42, 78], "relaxation volume, Å³": 7.1, "strain energy of the fixed cell, eV": 0.01, "atoms around the guest (x y z from it, Å)": "Nb -2.07 0.00 0.00; Nb 2.07 0.00 0.00; Nb 0.00 -1.61 -1.61; Nb 0.00 1.61 -1.61; Nb 0.00 -1.61 1.61; Nb 0.00 1.61 1.61; Nb 1.68 0.00 -3.31; Nb 1.68 -3.31 0.00"}, "the highest saddle for travel in all three dimensions, in r²SCAN": {"on a hop in which": "the guest moves 1.66 Å", "form": "The guest lies 1.86 Å from the nearest site, which is one of Nb.", "guest's nearest atoms' distances, Å": {"Nb": [2.06, 2.06, 2.06, 2.06]}, "guest's Bader charge, e": -1.32, "guest's Bader volume, Å³": 9.3, "quanta of the guest's vibrations across the path, meV": [60, 60], "relaxation volume, Å³": 10.3, "strain energy of the fixed cell, eV": 0.03, "atoms around the guest (x y z from it, Å)": "Nb -1.86 -0.88 0.00; Nb 0.00 0.88 -1.86; Nb 1.86 -0.88 0.00; Nb 0.00 0.88 1.86; Nb 0.00 -2.53 -1.72; Nb 0.00 -2.53 1.72; Nb -1.72 2.53 0.00; Nb 1.72 2.53 0.00"}, "path": {"about": "These hops can be repeated without end, with any steps between forms that differ by under 0.35 Å, which are taken to have no barrier and aren't listed. Energies here are r²SCAN's with the quicker settings, which can be 0.1 eV or more off, over form A, which is the lowest. A form with no energy wasn't fully relaxed in DFT, and its shape may be a learned potential's.", "forms": {"A": {"energy, eV": 0.0, "form": "The guest lies 1.66 Å from the nearest site, which is one of Nb.", "guest's nearest atoms' distances, Å": {"Nb": [2.07, 2.07, 2.28, 2.28, 2.28, 2.28]}}}, "hops": [{"from": "A", "to": "A", "in which": "the guest moves 1.66 Å", "top, eV": 1.1}]}, "run_times": ["a perfect crystal, relaxed in r²SCAN in VASP, 3 runs (1 atoms): 56 to 108 s each on 32 vCPUs (AMD EPYC).", "a perfect crystal, relaxed in PBEsol in VASP, 2 runs (1 atoms): 35 to 43 s each on 32 vCPUs (AMD EPYC, Intel Xeon).", "a perfect crystal, relaxed in RPBE in VASP, 2 runs (1 atoms): 41 to 53 s each on 32 vCPUs (AMD EPYC).", "a perfect crystal, relaxed in r²SCAN+rVV10 in VASP, 2 runs (1 atoms): 99 to 102 s each on 32 vCPUs (AMD EPYC).", "a reference gas, relaxed in r²SCAN in VASP, with its vibrations, 3 runs (2 to 3 atoms): 197 to 478 s each on 16 vCPUs (AMD EPYC).", "a reference gas, relaxed in PBEsol in VASP, with its vibrations, 3 runs (2 to 3 atoms): 195 to 297 s each on 16 vCPUs (AMD EPYC, Intel Xeon).", "a reference gas, relaxed in RPBE in VASP, with its vibrations, 3 runs (2 to 3 atoms): 90 to 297 s each on 16 vCPUs (AMD EPYC, Intel Xeon).", "a reference gas, relaxed in r²SCAN+rVV10 in VASP, with its vibrations, 3 runs (2 to 3 atoms): 550 to 1,077 s each on 16 vCPUs (AMD EPYC).", "single points in r²SCAN and r²SCAN+rVV10 in VASP, with Bader charges by critic2, and r²SCAN's levels on the fine mesh, 3 runs (108 to 109 atoms): 5,884 to 13,766 s each on 32 vCPUs (AMD EPYC, Intel Xeon).", "a PBEsol single point in VASP, on the coarse mesh, 3 runs (108 to 109 atoms): 2,304 to 2,318 s each on 16 vCPUs (AMD EPYC, Intel Xeon).", "a RPBE single point in VASP, on the coarse mesh, 3 runs (108 to 109 atoms): 1,837 to 2,395 s each on 16 vCPUs (AMD EPYC, Intel Xeon).", "a search for forms and paths with the learned potential PET-OMat-S 1.0, which only proposes structures (109 atoms): 323 s on 8 vCPUs (AMD EPYC).", "a search for forms and paths with the learned potential PET-MAD-S 1.6, which only proposes structures (109 atoms): 508 s on 8 vCPUs (AMD EPYC).", "the choice of the next runs, with any further paths from the learned potential PET-OMat-S 1.0, 3 runs: 2 to 3 s each on 4 vCPUs (AMD EPYC, Intel Xeon).", "a r²SCAN single point in VASP, to screen a proposed structure, 2 runs (109 atoms): 6,045 to 6,774 s each on 16 vCPUs (AMD EPYC).", "a r²SCAN relaxation in VASP, with the guest's force constants (109 atoms): 7,053 s on 32 vCPUs (AMD EPYC).", "a r²SCAN search for a saddle in VASP, with the guest's force constants and a descent to its ends (109 atoms): 8,551 s on 32 vCPUs (AMD EPYC).", "PBEsol single points in VASP, with and without spin, 2 runs (109 atoms): 4,089 to 4,354 s each on 16 vCPUs (AMD EPYC)."]}